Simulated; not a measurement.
{"material": "Fm-3m Rb₂O(110) on Fm-3m CaF₂(110)", "family": "junctions of semiconductors and insulators", "design": {"substrate": "CaF2", "film": "Rb2O", "fit": 1}, "method": "One abrupt interface between two stoichiometric slabs in vacuum, at 0 K, with the film strained to the substrate. Indices are on the axes of each space group's standard setting. Each crystal was relaxed beforehand in r²SCAN+rVV10 in VASP. The learned potential PET-MAD ranked its faces and endings, and with D3 chose the arrangement, and but for magnetic metals and some other magnets set the film's thinning and inner displacements and each slab's far face, which DFT holds as they are. r²SCAN+rVV10 in our DFT code (PAW, 480 eV, dipole correction) relaxed up to 6 Å on each side of the interface, and the same atoms of each slab alone, for up to three pairs of endings. The values are those of the pair with the highest work of separation less the cost of its two cuts, which is the potential's less what the bare slabs gain in DFT. Band edges are those of the unstrained bulk crystals in HSE06, plus any spin–orbit shift from r²SCAN in VASP, lined up by the atoms' potentials in each slab's middle, and followed to the interface along any field there.", "check_against_measurements": {"summary": "The valence offsets were compared with published measurements on 103 pairs, whatever face was measured, and the conduction offsets on 40, many of them derived from measured gaps. They were 0.91 and 0.93 eV off (root mean square). Half of the valence offsets were within 0.38 eV, but 19 missed by over 1 eV, and the worst by 3.9 eV. Sorted afterwards, those with a face that is said to be made neutral by a partly filled plane, or with a warning of a field, did no better than predicting no change, and those with a gap of over 6 eV were about 1.2 eV off. The work and the dipole are unchecked. About a fifth of the library was added after this comparison: most of its magnets, ordered alloys and semimetals, every crystal of over 24 atoms, and those with Pr, Nd or a noble gas.", "properties": {"valence offset": {"bar": "missed, with a mean error in a change of 0.92 eV, against a bar of 0.35 and 1.76 for predicting no change", "least_change_taken_as_resolved": "0.95 eV"}, "conduction offset": {"bar": "missed, with a mean error in a change of 0.70 eV, against a bar of 0.35 and 1.42 for predicting no change", "least_change_taken_as_resolved": "0.95 eV"}}}, "known_limit": "Our DFT code often warns that a k-mesh, which is shifted off Γ, lacks the crystal's symmetry. For 107 bulk crystals with that warning, the HSE06 gaps were within 0.1 eV of VASP's. Its effect on the slabs is untested.", "warnings": ["Nothing tests how far the two crystals would react in time, or whether this interface could be grown. Other faces, endings or oxygen contents can give very different values."], "caution": "Some of these results are doubtful; see the notes after them.", "substrate": {"formula": "CaF2", "space_group": "Fm-3m", "lattice_lengths_A": [5.427, 5.427, 5.427], "face": "(110)", "cells_in_the_ending": 1, "outer_planes_before_relaxing": "CaF₂, CaF₂ at 1.9 Å", "on_the_relaxed_bare_face": "each element's outermost atom lies at a depth of 0.0 Å for F and 0.2 Å for Ca", "hse06_gap_eV": 9.49, "r2scan_rvv10_gap_without_spin_orbit_coupling_eV": 7.94, "spin_orbit_coupling_included": false, "bare_ionisation_energy_eV": 8.77, "bare_electron_affinity_eV": -0.72}, "film": {"formula": "Rb2O", "space_group": "Fm-3m", "lattice_lengths_A": [6.706, 6.706, 6.706], "face": "(110)", "cells_in_the_ending": 1, "outer_planes_before_relaxing": "Rb₂O, Rb₂O at 2.4 Å", "on_the_relaxed_bare_face": "each element's outermost atom lies at a depth of 0.0 Å for Rb and 0.3 Å for O", "note": "The lattice lengths are the unstrained crystal's, and the bare levels the strained film's.", "hse06_gap_eV": 2.75, "r2scan_rvv10_gap_without_spin_orbit_coupling_eV": 1.77, "spin_orbit_coupling_included": true, "bare_ionisation_energy_eV": 3.06, "bare_electron_affinity_eV": 0.31}, "fit": "2 cells of Rb₂O(110) on 3 of CaF₂(110), with [001] along [1-1-2], in 62.5 Å² and 138 atoms; the film is strained by −0.9% and −0.9% in the plane and +1.0% along its normal", "values": {"valence_offset_eV": 5.1, "conduction_offset_eV": -1.65, "work_of_separation_J_per_m2": 0.86, "shortest_distance_across_A": 2.15, "interface_dipole_eV": -0.62, "alignment": "straddling (type I), with the lower conduction edge in Rb₂O and the higher valence edge in Rb₂O"}, "standard_errors": {}, "definitions": {"valence_offset_eV": "The film's valence edge less the substrate's.", "conduction_offset_eV": "The film's conduction edge less the substrate's.", "work_of_separation_J_per_m2": "The energy to part the interface into two relaxed slabs, with the film still strained.", "shortest_distance_across_A": "The shortest distance between an atom of the substrate and one of the film.", "interface_dipole_eV": "How far joining raises the film's levels against the substrate's, from where a common vacuum level puts them."}, "search": ["the learned potential PET-MAD, with D3's dispersion, relaxed 32 placings, and has a work of separation of 1.06 J/m² for this one", "CaF₂ ends, before relaxing and in one cell of its face, in CaF₂, CaF₂ at 1.9 Å", "Rb₂O ends, before relaxing and in one cell of its face, in Rb₂O, Rb₂O at 2.4 Å"], "other_endings": [], "bonding": "shortest distance across 2.15 Å (O–Ca, the film's atom first); contacts within 1.17 times their covalent radii and 0.7 Å of both atoms' shortest: O–Ca 3.2 per nm² at 2.15–2.18 Å, Rb–F 12.8 per nm² at 2.63–2.96 Å", "structure": {"cell_A": [[3.837, 5.427, 0.0], [-7.675, 5.427, 0.0], [0.0, 0.0, 50.4]], "symbols": "Ca F F Ca F F Ca F F Ca F F Ca F F Ca F F Ca F F Ca F F Ca F F Ca F F Ca F F Ca F F Ca F F Ca F F Ca F F Ca F F Ca F F Ca F F Ca F F Ca F F Ca F F Ca F F Ca F F Ca F F Ca F F Ca F F Ca F F Ca F F Ca F F Ca F F Rb Rb O Rb Rb O Rb Rb O Rb Rb O Rb Rb O Rb Rb O Rb Rb O Rb Rb O Rb Rb O Rb Rb O Rb Rb O Rb Rb O Rb Rb O Rb Rb O Rb Rb O Rb Rb O", "substrate_atoms": 90, "positions_from_the_learned_potential_A": [[-1.92, 8.14, 6.84], [-3.83, 9.43, 6.66], [-3.83, 6.85, 6.65], [-3.84, 5.43, 8.51], [-1.92, 6.78, 8.61], [-5.75, 4.08, 8.62], [-1.92, 8.14, 10.53], [-3.84, 9.5, 10.5], [-3.84, 6.78, 10.5], [-3.84, 5.43, 12.43], [-1.92, 6.78, 12.43], [-5.76, 4.07, 12.43], [-1.92, 8.14, 14.35], [-3.84, 9.5, 14.35], [-3.84, 6.78, 14.35], [-3.84, 5.43, 16.26], [-1.92, 6.78, 16.26], [-5.76, 4.07, 16.26], [-1.92, 8.14, 18.18], [-3.84, 9.5, 18.18], [-3.84, 6.78, 18.18], [-3.87, 5.43, 20.1], [-1.85, 6.78, 20.2], [-1.91, 9.49, 20.11], [-1.89, 8.04, 22.11], [-3.74, 9.46, 22.0], [-3.84, 6.78, 22.03], [-3.88, 5.39, 24.06], [-1.89, 6.51, 23.85], [-2.02, 9.4, 24.22], [-5.75, 8.14, 6.84], [0.0, 4.0, 6.66], [0.0, 1.43, 6.65], [-7.67, 5.43, 8.51], [-5.75, 6.78, 8.61], [1.92, 4.08, 8.62], [-5.76, 8.14, 10.53], [0.0, 4.07, 10.5], [0.0, 1.35, 10.5], [0.0, 0.0, 12.43], [-5.76, 6.78, 12.43], [1.92, 4.07, 12.43], [-5.76, 8.14, 14.35], [0.0, 4.07, 14.35], [0.0, 1.36, 14.35], [-7.67, 5.43, 16.26], [-5.76, 6.78, 16.26], [1.92, 4.07, 16.26], [1.92, 2.71, 18.18], [0.0, 4.07, 18.18], [0.0, 1.36, 18.18], [-3.83, 10.84, 20.05], [-5.8, 6.79, 20.15], [1.94, 4.08, 20.13], [-5.71, 8.15, 22.0], [-0.02, 3.98, 21.99], [-0.18, 1.36, 22.08], [-7.57, 5.43, 23.78], [-5.76, 6.75, 23.85], [2.02, 4.27, 23.85], [-1.92, 2.71, 6.84], [-3.83, 4.0, 6.66], [0.0, 6.85, 6.65], [0.0, 5.43, 8.51], [1.92, 6.78, 8.61], [-1.92, 4.08, 8.62], [-1.92, 2.71, 10.53], [-3.84, 4.07, 10.5], [0.0, 6.78, 10.5], [0.0, 5.43, 12.43], [1.92, 6.78, 12.43], [-1.92, 4.07, 12.43], [-1.92, 2.71, 14.35], [-3.84, 4.07, 14.35], [0.0, 6.78, 14.35], [0.0, 5.43, 16.26], [1.92, 6.78, 16.26], [-1.92, 4.07, 16.26], [-1.92, 2.71, 18.18], [-3.84, 4.07, 18.18], [-0.0, 6.78, 18.18], [0.02, 5.42, 20.09], [1.9, 6.79, 20.08], [-1.94, 4.12, 20.09], [-1.99, 2.78, 21.89], [-3.93, 4.05, 22.05], [0.22, 6.68, 22.27], [-0.13, 5.05, 24.03], [-0.37, 0.98, 25.78], [-2.05, 3.74, 23.95], [-3.96, 5.2, 43.74], [-1.96, 8.01, 43.75], [-6.81, 5.25, 43.38], [-3.93, 9.31, 41.23], [-5.84, 6.62, 41.23], [-2.97, 6.6, 41.42], [-3.93, 5.25, 38.83], [-2.01, 7.96, 38.83], [-6.8, 5.25, 38.83], [-3.93, 9.32, 36.44], [-5.85, 6.61, 36.44], [-2.97, 6.61, 36.44], [-3.93, 5.25, 34.05], [-2.01, 7.96, 34.05], [-6.8, 5.25, 34.05], [-3.93, 9.32, 31.65], [-5.85, 6.61, 31.65], [-2.97, 6.61, 31.65], [-3.8, 5.27, 29.06], [-1.96, 8.07, 29.49], [-6.67, 5.26, 29.47], [1.91, 2.73, 26.05], [-6.3, 4.82, 26.87], [-3.85, 5.75, 26.28], [-0.12, 2.48, 43.74], [1.87, 5.3, 43.75], [-2.97, 2.53, 43.38], [-0.1, 6.59, 41.23], [-2.0, 3.9, 41.23], [0.87, 3.89, 41.42], [-0.09, 2.54, 38.83], [1.83, 5.25, 38.83], [-2.97, 2.54, 38.83], [-0.09, 6.61, 36.44], [-2.01, 3.89, 36.44], [0.87, 3.89, 36.44], [-0.09, 2.54, 34.05], [1.83, 5.25, 34.05], [-2.97, 2.54, 34.05], [-0.09, 6.61, 31.65], [-2.01, 3.89, 31.65], [0.87, 3.89, 31.65], [-0.05, 2.52, 29.31], [1.59, 5.59, 28.35], [-3.03, 2.6, 29.39], [-1.53, 7.02, 26.34], [-2.11, 3.24, 26.53], [0.04, 4.86, 26.23]], "relaxed_positions_A": [[-1.92, 8.14, 6.84], [-3.83, 9.43, 6.66], [-3.83, 6.85, 6.65], [-3.84, 5.43, 8.51], [-1.92, 6.78, 8.61], [-5.75, 4.08, 8.62], [-1.92, 8.14, 10.53], [-3.84, 9.5, 10.5], [-3.84, 6.78, 10.5], [-3.84, 5.43, 12.43], [-1.92, 6.78, 12.43], [-5.76, 4.07, 12.43], [-1.92, 8.14, 14.35], [-3.84, 9.5, 14.35], [-3.84, 6.78, 14.35], [-3.84, 5.43, 16.26], [-1.92, 6.78, 16.26], [-5.76, 4.07, 16.26], [-1.92, 8.14, 18.18], [-3.84, 9.5, 18.18], [-3.84, 6.78, 18.18], [-3.86, 5.44, 20.12], [-1.85, 6.79, 20.16], [-1.91, 9.5, 20.06], [-1.87, 8.04, 22.13], [-3.74, 9.45, 21.95], [-3.82, 6.78, 22.0], [-3.86, 5.39, 24.06], [-1.86, 6.52, 23.85], [-2.0, 9.39, 24.11], [-5.75, 8.14, 6.84], [0.0, 4.0, 6.66], [0.0, 1.43, 6.65], [-7.67, 5.43, 8.51], [-5.75, 6.78, 8.61], [1.92, 4.08, 8.62], [-5.76, 8.14, 10.53], [0.0, 4.07, 10.5], [0.0, 1.35, 10.5], [0.0, 0.0, 12.43], [-5.76, 6.78, 12.43], [1.92, 4.07, 12.43], [-5.76, 8.14, 14.35], [0.0, 4.07, 14.35], [0.0, 1.36, 14.35], [-7.67, 5.43, 16.26], [-5.76, 6.78, 16.26], [1.92, 4.07, 16.26], [1.92, 2.71, 18.18], [0.0, 4.07, 18.18], [0.0, 1.36, 18.18], [-3.83, 10.84, 20.08], [-5.79, 6.8, 20.12], [1.94, 4.08, 20.1], [-5.7, 8.15, 22.01], [-0.02, 3.96, 21.96], [-0.18, 1.33, 22.05], [-7.56, 5.41, 23.77], [-5.76, 6.75, 23.8], [2.02, 4.25, 23.78], [-1.92, 2.71, 6.84], [-3.83, 4.0, 6.66], [0.0, 6.85, 6.65], [0.0, 5.43, 8.51], [1.92, 6.78, 8.61], [-1.92, 4.08, 8.62], [-1.92, 2.71, 10.53], [-3.84, 4.07, 10.5], [0.0, 6.78, 10.5], [0.0, 5.43, 12.43], [1.92, 6.78, 12.43], [-1.92, 4.07, 12.43], [-1.92, 2.71, 14.35], [-3.84, 4.07, 14.35], [0.0, 6.78, 14.35], [0.0, 5.43, 16.26], [1.92, 6.78, 16.26], [-1.92, 4.07, 16.26], [-1.92, 2.71, 18.18], [-3.84, 4.07, 18.18], [0.0, 6.78, 18.18], [0.02, 5.42, 20.13], [1.9, 6.79, 20.05], [-1.94, 4.11, 20.06], [-1.98, 2.77, 21.89], [-3.91, 4.03, 21.99], [0.21, 6.68, 22.19], [-0.13, 5.03, 24.05], [-0.38, 0.98, 25.68], [-2.05, 3.72, 23.91], [-4.06, 5.17, 43.7], [-2.06, 7.99, 43.71], [-6.91, 5.22, 43.34], [-4.03, 9.28, 41.19], [-5.94, 6.59, 41.19], [-3.07, 6.58, 41.38], [-4.03, 5.22, 38.8], [-2.11, 7.94, 38.8], [-6.9, 5.22, 38.8], [-4.03, 9.29, 36.4], [-5.95, 6.58, 36.4], [-3.07, 6.58, 36.4], [-4.03, 5.22, 34.01], [-2.11, 7.94, 34.01], [-6.9, 5.22, 34.01], [-4.03, 9.29, 31.61], [-5.95, 6.58, 31.61], [-3.07, 6.58, 31.61], [-3.88, 5.29, 29.07], [-2.03, 8.08, 29.5], [-6.84, 5.26, 29.36], [1.88, 2.73, 26.07], [-6.32, 4.8, 26.83], [-3.87, 5.73, 26.21], [-0.22, 2.46, 43.7], [1.77, 5.27, 43.71], [-3.07, 2.51, 43.34], [-0.2, 6.57, 41.19], [-2.1, 3.87, 41.19], [0.77, 3.86, 41.38], [-0.19, 2.51, 38.8], [1.73, 5.22, 38.8], [-3.07, 2.51, 38.8], [-0.19, 6.58, 36.4], [-2.11, 3.87, 36.4], [0.77, 3.87, 36.4], [-0.19, 2.51, 34.01], [1.73, 5.22, 34.01], [-3.07, 2.51, 34.01], [-0.19, 6.58, 31.61], [-2.11, 3.87, 31.61], [0.77, 3.87, 31.61], [-0.1, 2.55, 29.31], [1.6, 5.56, 28.46], [-3.11, 2.6, 29.26], [-1.51, 6.95, 26.42], [-2.15, 3.2, 26.54], [0.04, 4.82, 26.19]], "largest_force_eV_per_A": 0.079}, "notes_on_the_results": {"warnings": ["The joined cell has rearranged, moving an atom of F in CaF₂ by 2.4 Å and an atom of Rb in Rb₂O by 2.2 Å, and another search could end elsewhere.", "The crystals have begun to react or mix, and the values include that. These atoms have lost at least half of their shortest bonds to their own crystal, and are bonded to the other: 1 F of CaF₂ (from Ca to Rb)."]}, "run_times": ["structure search with the learned potential PET-MAD and D3 (138 atoms): 235 s on 16 vCPUs (Intel Xeon).", "r²SCAN+rVV10 potentials and edges of a bulk crystal in our DFT code, 2 runs (3 atoms): 9 s each on 16 vCPUs (Intel Xeon).", "HSE06 band edges of a bulk crystal in our DFT code, 2 runs (3 atoms): 5 s each on 16 vCPUs (AMD EPYC, Intel Xeon).", "r²SCAN+rVV10 relaxation of a slab in our DFT code (138 atoms): 1,581 s on 16 vCPUs (Intel Xeon).", "r²SCAN+rVV10 single point of a slab in our DFT code, 3 runs (48 to 138 atoms): 21 to 135 s each on 16 vCPUs (AMD EPYC, Intel Xeon).", "r²SCAN+rVV10 relaxation of a slab in our DFT code, 2 runs (48 to 90 atoms): 71 to 111 s each on 16 vCPUs (AMD EPYC, Intel Xeon)."]}